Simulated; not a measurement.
{"series": "Ordered monolayers: R = octadecyl; bare AlN(10-10); 3.24 molecules per nm²", "what_changes": "the head", "about": "These values are gathered from the members' own records, and the series may have further members that aren't given here. A pair of members is compared in the methods that have both. The methods disagree on it if two put it in opposite orders, each by more than any stated margin, and it's otherwise too close to tell if one is within that margin. Signs are counted likewise. A percentage is null where the mean size is within the margin. Agreement between methods doesn't show that they're right.", "quantities": [{"quantity": "the energy of the equation, per molecule, in eV", "methods_and_checks": ["Plane-wave PAW DFT in VASP 6.6.1, at 0 K with no vibrations. rev-vdW-DF2 relaxed the structures, and r²SCAN+rVV10, optB88-vdW and BEEF-vdW are single points on those. These calculations missed our marks against measured monolayers, as their changes of work function are off by 69 to 87%, mostly too negative, and their energies are unchecked. A second, harder search of 55 random layers found a packing over 0.1 eV lower for 3 of them, by up to 0.3 eV (16%). It moved their changes of work function, which depend strongly on the packing, by about 0.14 eV (12%) on average, and by up to 1.6 eV."], "members": [{"member": "R–COOH → RCOO* + H*", "rev-vdW-DF2": -5.91, "r²SCAN+rVV10": -6.17, "optB88-vdW": -6.63, "BEEF-vdW": -5.56}, {"member": "R–NH₂ → RNH₂*", "note": "Protons moved as it relaxed. In each cell the molecules have given 1 to the face, where by the equation they give none. The values are of the relaxed structure.", "rev-vdW-DF2": -3.89, "r²SCAN+rVV10": -4.02, "optB88-vdW": -4.55, "BEEF-vdW": -3.46}, {"member": "R–OH → RO* + H*", "rev-vdW-DF2": -4.56, "r²SCAN+rVV10": -4.72, "optB88-vdW": -5.24, "BEEF-vdW": -4.18}, {"member": "R–PO(OH)₂ → RPO₃H* + H*", "note": "Protons moved as it relaxed. In each cell the molecules have given 2 to the face, where by the equation they give 1. The values are of the relaxed structure.", "rev-vdW-DF2": -7.87, "r²SCAN+rVV10": -8.26, "optB88-vdW": -8.65, "BEEF-vdW": -7.36}, {"member": "R–SH → RS* + H*", "rev-vdW-DF2": -4.43, "r²SCAN+rVV10": -4.52, "optB88-vdW": -5.04, "BEEF-vdW": -4.08}, {"member": "R–SO₃H → RSO₃* + H*", "rev-vdW-DF2": -6.33, "r²SCAN+rVV10": -6.62, "optB88-vdW": -7.07, "BEEF-vdW": -6.02}], "agreement": {"margin": 0.1, "all methods": {"on_each_member's_sign": {"agree": 6, "disagree": 0}, "on_each_pair's_order": {"agree": 14, "disagree": 0, "too_close_to_tell": 1}}, "r²SCAN+rVV10 against rev-vdW-DF2": {"on_each_member's_sign": {"agree": 6, "disagree": 0}, "on_each_pair's_order": {"agree": 15, "disagree": 0}, "mean_difference": -0.22, "mean_absolute_difference_as_percent_of_the_mean_size": 4.0, "mean_absolute_difference_in_changes_between_members_as_percent_of_their_mean_size": 7.7}, "optB88-vdW against rev-vdW-DF2": {"on_each_member's_sign": {"agree": 6, "disagree": 0}, "on_each_pair's_order": {"agree": 15, "disagree": 0}, "mean_difference": -0.698, "mean_absolute_difference_as_percent_of_the_mean_size": 12.7, "mean_absolute_difference_in_changes_between_members_as_percent_of_their_mean_size": 4.2}, "BEEF-vdW against rev-vdW-DF2": {"on_each_member's_sign": {"agree": 6, "disagree": 0}, "on_each_pair's_order": {"agree": 14, "disagree": 0, "too_close_to_tell": 1}, "mean_difference": 0.388, "mean_absolute_difference_as_percent_of_the_mean_size": 7.1, "mean_absolute_difference_in_changes_between_members_as_percent_of_their_mean_size": 4.7}}}, {"quantity": "the change of work function, in eV", "methods_and_checks": ["Plane-wave PAW DFT in VASP 6.6.1, at 0 K with no vibrations. rev-vdW-DF2 relaxed the structures, and r²SCAN+rVV10, optB88-vdW and BEEF-vdW are single points on those. These calculations missed our marks against measured monolayers, as their changes of work function are off by 69 to 87%, mostly too negative, and their energies are unchecked. A second, harder search of 55 random layers found a packing over 0.1 eV lower for 3 of them, by up to 0.3 eV (16%). It moved their changes of work function, which depend strongly on the packing, by about 0.14 eV (12%) on average, and by up to 1.6 eV."], "members": [{"member": "R–COOH → RCOO* + H*", "rev-vdW-DF2": -1.49, "r²SCAN+rVV10": -1.5, "optB88-vdW": -1.49, "BEEF-vdW": -1.4}, {"member": "R–NH₂ → RNH₂*", "note": "Protons moved as it relaxed. In each cell the molecules have given 1 to the face, where by the equation they give none. The values are of the relaxed structure.", "rev-vdW-DF2": -0.41, "r²SCAN+rVV10": -0.35, "optB88-vdW": -0.39, "BEEF-vdW": -0.28}, {"member": "R–OH → RO* + H*", "rev-vdW-DF2": -0.07, "r²SCAN+rVV10": -0.02, "optB88-vdW": -0.06, "BEEF-vdW": 0.05}, {"member": "R–PO(OH)₂ → RPO₃H* + H*", "note": "Protons moved as it relaxed. In each cell the molecules have given 2 to the face, where by the equation they give 1. The values are of the relaxed structure.", "rev-vdW-DF2": 0.69, "r²SCAN+rVV10": 0.81, "optB88-vdW": 0.71, "BEEF-vdW": 0.88}, {"member": "R–SH → RS* + H*", "rev-vdW-DF2": -0.92, "r²SCAN+rVV10": -0.89, "optB88-vdW": -0.91, "BEEF-vdW": -0.82}, {"member": "R–SO₃H → RSO₃* + H*", "rev-vdW-DF2": -0.74, "r²SCAN+rVV10": -0.7, "optB88-vdW": -0.74, "BEEF-vdW": -0.65}], "agreement": {"margin": 0.3, "all methods": {"on_each_member's_sign": {"agree": 4, "disagree": 0, "too_close_to_tell": 2}, "on_each_pair's_order": {"agree": 14, "disagree": 0, "too_close_to_tell": 1}}, "r²SCAN+rVV10 against rev-vdW-DF2": {"on_each_member's_sign": {"agree": 5, "disagree": 0, "too_close_to_tell": 1}, "on_each_pair's_order": {"agree": 14, "disagree": 0, "too_close_to_tell": 1}, "mean_difference": 0.0483, "mean_absolute_difference_as_percent_of_the_mean_size": 7.2, "mean_absolute_difference_in_changes_between_members_as_percent_of_their_mean_size": 5.4}, "optB88-vdW against rev-vdW-DF2": {"on_each_member's_sign": {"agree": 5, "disagree": 0, "too_close_to_tell": 1}, "on_each_pair's_order": {"agree": 14, "disagree": 0, "too_close_to_tell": 1}, "mean_difference": 0.01, "mean_absolute_difference_as_percent_of_the_mean_size": 1.4, "mean_absolute_difference_in_changes_between_members_as_percent_of_their_mean_size": 1.2}, "BEEF-vdW against rev-vdW-DF2": {"on_each_member's_sign": {"agree": 4, "disagree": 0, "too_close_to_tell": 2}, "on_each_pair's_order": {"agree": 14, "disagree": 0, "too_close_to_tell": 1}, "mean_difference": 0.12, "mean_absolute_difference_as_percent_of_the_mean_size": 16.7, "mean_absolute_difference_in_changes_between_members_as_percent_of_their_mean_size": 4.6}}}]}